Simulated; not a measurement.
{"formula": "CsSb2Cl7", "space_group": "P-1", "property": "Bader charges", "method": {"name": "r²SCAN+rVV10, with Bader's analysis of the density", "program": "our DFT code", "known_error": "In our tests on over 100 crystals, our DFT code's and VASP's mean charges of an element differed by 0.01 e in the median, and by about 0.3 e at most, in perchlorates, where our DFT code's match a calculation with all the electrons."}, "notes": ["Sites are numbered by element in the order of the structure's list, and are given only where an element's atoms differ by 0.05 e or more.", "A Bader charge is not an oxidation state: in a salt it's usually smaller, and in an alloy it also counts how the atoms share the space.", "Our own script averages the atoms' charges, and gives any maximum of the density on a bond between two like atoms of a non-metal or metalloid to those atoms.", "The values leave out spin–orbit coupling.", "The remaining notes are on the crystal's structure and ground state.", "The gap of a halide in r²SCAN+rVV10 is typically 25 to 35% too narrow, by our tests."], "caution": "The crystal's structure or ground state is in some doubt; see the notes after the results.", "structure": {"cell": {"a": 6.913, "b": 9.14, "c": 10.586, "alpha": 78.6, "beta": 75.57, "gamma": 73.34}, "sites": [["Cs", "2i", 0.0844, 0.1693, 0.1583], ["Sb", "2i", 0.2876, 0.6387, 0.161], ["Sb", "2i", 0.4641, 0.2633, 0.5], ["Cl", "2i", 0.0801, 0.2493, 0.8059], ["Cl", "2i", 0.2528, 0.5015, 0.9918], ["Cl", "2i", 0.1832, 0.385, 0.3553], ["Cl", "2i", 0.2338, 0.8327, 0.3729], ["Cl", "2i", 0.3652, 0.9284, 0.6464], ["Cl", "2i", 0.3393, 0.5633, 0.6421], ["Cl", "2i", 0.3475, 0.8578, 0.9915]], "relaxed_in": "r²SCAN+rVV10", "starting_structure": "a guess, made by putting other elements into another crystal's structure, and relaxing or resizing it with learned potentials"}, "values": {"mean_charges_e": {"Cs": 0.89, "Sb": 1.7, "Cl": -0.61}, "charges_of_unlike_sites_e": {"Cl1": -0.59, "Cl2": -0.62, "Cl3": -0.64, "Cl4": -0.64, "Cl5": -0.58, "Cl6": -0.58, "Cl7": -0.63}, "mean_basin_volumes_Å3": {"Cs": 37.3, "Sb": 21.0, "Cl": 32.0}}, "ground_state": {"method": "r²SCAN+rVV10", "program": "our DFT code", "energy_above_hull_meV_per_atom": 5, "magnetic_order": "none"}, "notes_on_the_results": {"notes": ["The remaining notes are on the crystal's structure and ground state.", "The crystal's relaxation moved far from the starting structure."]}, "run_times": {"this_property": ["Our DFT code, r²SCAN+rVV10 single point with Bader charges (20 atoms, 72 k-points): 45 s on 16 vCPUs (Intel Xeon)."]}}